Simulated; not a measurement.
{"series": "Thermal ALD on IrAl(110) with AlH(CH3)2", "what_changes": "the metal's precursor", "about": "These values are gathered from the members' own records, and the series may have further members that aren't given here. A pair of members is compared in the methods that have both. The methods disagree on it if two put it in opposite orders, each by more than any stated margin, and it's otherwise too close to tell if one is within that margin. Signs are counted likewise. A percentage is null where the mean size is within the margin. Agreement between methods doesn't show that they're right.", "quantities": [{"quantity": "the lowest temperature at which the precursor by itself goes on depositing its metal, or a carbide, nitride, oxide or phosphide of it, in K", "methods_and_checks": ["Our own mean-field simulations of thermal ALD on one face of the film, every 25 °C from 50 to 650 °C, with rate constants from plane-wave DFT: rev-vdW-DF2's structures and vibrations, and each functional's single points. Doses are 10 Pa of the precursor for 2 s and 100 Pa of each co-reactant for 10 s. optB88-vdW is close kin to rev-vdW-DF2, and RPBE has no dispersion, which can give a molecule a false barrier to landing. The model has only the film's own surface and buries free carbon only where a quantity says so, so it can miss the decomposition that ends a real window. It assumes that by-products never return, so that an uphill cycle can run, that a dose of Si or B limits itself, and that just one layer of a compound film can react in a cycle, and mixes freely. It also assumes that H and a co-reactant's own species don't crowd the precursor's, though in DFT's layers they do. Many windows rest on that, so a note gives rev-vdW-DF2's value with shared crowding where it differs. Each cycle has its own list of steps, whose choice can change a carbon-bearing precursor's growth hundreds of times, and decide whether there is any. A full layer can jam, since a step's products need their whole size in it, which can give a false lack of growth. Growth can be very sensitive to those sizes: making one residue 7% smaller cut one cycle's a hundredfold, and giving fragments that differ only in H their own sizes, in place of one, moved some onsets by over 200 K, in several functionals alike. Growth counts as the film's where it's near its composition, the precursor doesn't go on depositing with its residues, and no one foreign solid stays favoured, with over one atom a nm² of its foreign elements on the face, through all the doses (in unlimited growth, the precursor's) of the last cycle, or of most of the last ones where they swing. One usually is after some dose, so a real film may be impure. Growth doesn't count as self-limited where a longer dose of the precursor, or of a co-reactant with Al or Zn, was found to raise the deposit steeply, to several layers. All four functionals put every checked deposition from a halide, a carbonyl or RuO4 too far uphill, by about half of its enthalpy's mean size, so a lack of growth, or etching, may be false even where they agree. This model missed our pass mark against published processes (70% of each outcome right, and temperatures within 50 K, better than guessing their median and 75% in order). So did an earlier version, whose cases guided its changes. It ran at its own doses, on flat faces, and is fitted to no case, but wasn't built blind to any. Growth counted, self-limited or not, at any temperature that the paper tried, unless one foreign solid stayed favoured. The figures are rev-vdW-DF2's. Its new cases are too few for a pass. Of 6 processes that grew the metal, it grew it in 3, but all of those are just old cases with one more dose. In 6 that grew an oxide or a nitride, it grew no metal, but nothing else either. For 7 precursors, its temperatures of decomposition were a mean 219 K from the published ones (42% of the absolute temperature; +162 K with its sign), or 120 K (23%; +40 K) if their carbon can become graphite, against 85 K for guessing their median. Many of the published ones are only upper bounds, and one is disputed. On the old cases, which are no test of the changes, it grew the metal in 19 of the 24 that did (RPBE in 4, and rev-vdW-DF2 in 2 if every adsorbate crowds every other), and wrongly in 3 of the 11 that didn't. It was off by 78 K (16%; +58 K) in 18 lowest reported temperatures of growth, against 47 K for guessing, and by 267 K (50%; +255 K) in 8 of decomposition, or 126 K (24%; +37 K) with graphite, against 86 K. Temperatures outside 50 to 650 °C count as those ends, and without graphite 9 of the 15 precursors didn't decompose below 650 °C. Most of the processes that grew the metal burn the ligands of Ru, Rh or Ir, and none confirms the model's growth from a chloride, or of a silicide or an aluminide. The model also missed our pass mark on published processes for Co, Cu, Ni, Pt, W and four nitrides, with no silicide or aluminide among them. They were listed beforehand, but the model was then changed after runs on closely related cycles, and a few weren't calculated. In rev-vdW-DF2 it grew the metal in 13 of 15 that did (7 if every adsorbate crowds every other, and 4 in RPBE), though two of those were only a Cu precursor's own decomposition. The count stayed at 13 until more of nitrogen's steps were added, which made it 14, but that came after these results had been seen, so the gain is no test. It grew the metal in just 2 of 12 more that had been set aside as poorer tests. It grew a conducting nitride in 2 of 10 that did, and only from 450 °C. Of 28 that gave an oxide, another nitride or nothing, it wrongly grew the conductor in 11 (4 with that crowding), and nothing in 14. With O₂ or O₃ as the only co-reactant, all 12 processes of Co, Cu, Ni and W really gave oxides, but it gave the metal in 7. It was off by a mean 122 K (23% of the absolute temperature; +89 K with its sign) in 11 lowest reported temperatures of growth, most of all on the nitrides, against 79 K for guessing their median. In 11 temperatures of decomposition, many only bounds and none on Cu or Ni, it was off by 264 K (51%; +264 K), or 135 K (26%; +84 K) with graphite, against 66 K. Those figures count as 650 °C the 2 that didn't grow below that, and the 7 that didn't decompose (1 with graphite)."], "members": [{"member": "Ir(C2H4)2Cp", "note": "No temperature can be given in rev-vdW-DF2, r²SCAN+rVV10, optB88-vdW and RPBE. The precursor's carbon has no sink in the model's main runs, so any that stays shuts the face, and limits the growth by assumption. A lack of deposition by the precursor alone, or a window's upper end, is therefore no sign that it's stable. In the other limit, if its carbon can also become graphite with no barrier, which may be too easy, the precursor alone first goes on depositing at 425 °C in rev-vdW-DF2. Only bare C atoms and chains become graphite, so any other fragments can jam the face, and delay that by over 100 K."}, {"member": "Ir(CH2CHCH2)(CO)3", "note": "No temperature can be given in rev-vdW-DF2. Any metal from the precursor by itself grows at this compound face's rates, though it would soon cover the face, so such growth may be false. The precursor's carbon has no sink in the model's main runs, so any that stays shuts the face, and limits the growth by assumption. A lack of deposition by the precursor alone, or a window's upper end, is therefore no sign that it's stable. In the other limit, if its carbon can also become graphite with no barrier, which may be too easy, the precursor alone first goes on depositing at 275 °C in rev-vdW-DF2. Only bare C atoms and chains become graphite, so any other fragments can jam the face, and delay that by over 100 K.", "r²SCAN+rVV10": 698.0, "optB88-vdW": 598.0, "RPBE": 598.0}, {"member": "Ir(CH2CHCH2)3", "note": "No temperature can be given in rev-vdW-DF2, r²SCAN+rVV10, optB88-vdW and RPBE. The precursor's carbon has no sink in the model's main runs, so any that stays shuts the face, and limits the growth by assumption. A lack of deposition by the precursor alone, or a window's upper end, is therefore no sign that it's stable. In the other limit, if its carbon can also become graphite with no barrier, which may be too easy, the precursor alone first goes on depositing at 275 °C in rev-vdW-DF2. Only bare C atoms and chains become graphite, so any other fragments can jam the face, and delay that by over 100 K."}, {"member": "Ir(EtCp)(cod)", "note": "No temperature can be given in rev-vdW-DF2, r²SCAN+rVV10, optB88-vdW and RPBE. The precursor's carbon has no sink in the model's main runs, so any that stays shuts the face, and limits the growth by assumption. A lack of deposition by the precursor alone, or a window's upper end, is therefore no sign that it's stable. In the other limit, if its carbon can also become graphite with no barrier, which may be too easy, the precursor alone first goes on depositing at 400 °C in rev-vdW-DF2. Only bare C atoms and chains become graphite, so any other fragments can jam the face, and delay that by over 100 K."}, {"member": "Ir(Me-amd)(CO)2", "note": "Any metal from the precursor by itself grows at this compound face's rates, though it would soon cover the face, so such growth may be false. As the precursor lands, a ligand already lets go of much of its hold on the metal, so its binding includes that, and its first barriers aren't those of the whole molecule. Whether a search finds such a form is partly chance, and can make similar precursors' binding differ by over 2 eV. The precursor's carbon has no sink in the model's main runs, so any that stays shuts the face, and limits the growth by assumption. A lack of deposition by the precursor alone, or a window's upper end, is therefore no sign that it's stable. In the other limit, if its carbon can also become graphite with no barrier, which may be too easy, the precursor alone first goes on depositing at 125 °C in rev-vdW-DF2. Only bare C atoms and chains become graphite, so any other fragments can jam the face, and delay that by over 100 K.", "rev-vdW-DF2": 398.0, "r²SCAN+rVV10": 423.0, "optB88-vdW": 398.0, "RPBE": 423.0}, {"member": "Ir(acac)(CO)2", "note": "No temperature can be given in rev-vdW-DF2, r²SCAN+rVV10 and optB88-vdW. Any metal from the precursor by itself grows at this compound face's rates, though it would soon cover the face, so such growth may be false. The precursor's carbon has no sink in the model's main runs, so any that stays shuts the face, and limits the growth by assumption. A lack of deposition by the precursor alone, or a window's upper end, is therefore no sign that it's stable. In the other limit, if its carbon can also become graphite with no barrier, which may be too easy, the precursor alone still stops up to 650 °C in rev-vdW-DF2. Other residues, or fragments that don't reach bare C, can still shut the face, so that is no sign of stability either.", "RPBE": 898.0}, {"member": "Ir(acac)3", "note": "No temperature can be given in rev-vdW-DF2, r²SCAN+rVV10, optB88-vdW and RPBE. The precursor's carbon has no sink in the model's main runs, so any that stays shuts the face, and limits the growth by assumption. A lack of deposition by the precursor alone, or a window's upper end, is therefore no sign that it's stable. In the other limit, if its carbon can also become graphite with no barrier, which may be too easy, the precursor alone still stops up to 650 °C in rev-vdW-DF2. Other residues, or fragments that don't reach bare C, can still shut the face, so that is no sign of stability either."}, {"member": "IrCl(CO)3", "note": "Any metal from the precursor by itself grows at this compound face's rates, though it would soon cover the face, so such growth may be false. The precursor's carbon has no sink in the model's main runs, so any that stays shuts the face, and limits the growth by assumption. A lack of deposition by the precursor alone, or a window's upper end, is therefore no sign that it's stable. In the other limit, if its carbon can also become graphite with no barrier, which may be too easy, the precursor alone first goes on depositing at 250 °C in rev-vdW-DF2. Only bare C atoms and chains become graphite, so any other fragments can jam the face, and delay that by over 100 K. IrCl3 (which is assumed to be as volatile as IrI3) leaves as fast as its vapour pressure in the model allows at 575 to 650 °C in r²SCAN+rVV10. That rate is an upper bound, and the pressure can be several powers of ten off, so any etching, onset or end of growth there is unsure. Near or below the simulated amounts of Cl*, DFT's layers rebuild the face or react, so their saturation is unsure, and a real face may go on reacting.", "rev-vdW-DF2": 523.0, "r²SCAN+rVV10": 523.0, "optB88-vdW": 548.0, "RPBE": 473.0}, {"member": "IrCp(CO)2", "note": "No temperature can be given in rev-vdW-DF2, r²SCAN+rVV10, optB88-vdW and RPBE. The precursor's carbon has no sink in the model's main runs, so any that stays shuts the face, and limits the growth by assumption. A lack of deposition by the precursor alone, or a window's upper end, is therefore no sign that it's stable. In the other limit, if its carbon can also become graphite with no barrier, which may be too easy, the precursor alone first goes on depositing at 475 °C in rev-vdW-DF2. Only bare C atoms and chains become graphite, so any other fragments can jam the face, and delay that by over 100 K."}, {"member": "IrF6", "note": "None up to 923 K in rev-vdW-DF2, r²SCAN+rVV10, optB88-vdW and RPBE. AlF3 leaves as fast as its vapour pressure in the model allows at 375 °C in rev-vdW-DF2; 500 to 525 °C in r²SCAN+rVV10; 425 °C in optB88-vdW; 150 °C in RPBE. That rate is an upper bound, and the pressure can be several powers of ten off, so any etching, onset or end of growth there is unsure. Near or below the simulated amounts of F*, DFT's layers rebuild the face or react, so their saturation is unsure, and a real face may go on reacting."}, {"member": "IrH(PF3)4", "note": "None up to 923 K in rev-vdW-DF2, r²SCAN+rVV10, optB88-vdW and RPBE. AlF3 leaves as fast as its vapour pressure in the model allows at 500 to 525 °C in r²SCAN+rVV10; 425 °C in optB88-vdW. That rate is an upper bound, and the pressure can be several powers of ten off, so any etching, onset or end of growth there is unsure."}], "agreement": {"margin": 25.0, "all methods but RPBE": {"on_each_member's_sign": {"agree": 3, "disagree": 0}, "on_each_pair's_order": {"agree": 3, "disagree": 0}}, "all methods": {"on_each_member's_sign": {"agree": 3, "disagree": 0}, "on_each_pair's_order": {"agree": 3, "disagree": 0}}, "optB88-vdW against r²SCAN+rVV10": {"on_each_member's_sign": {"agree": 3, "disagree": 0}, "on_each_pair's_order": {"agree": 3, "disagree": 0}, "mean_difference": -33.3, "mean_absolute_difference_as_percent_of_the_mean_size": 9.1, "mean_absolute_difference_in_changes_between_members_as_percent_of_their_mean_size": 45.5}, "rev-vdW-DF2 against r²SCAN+rVV10": {"on_each_member's_sign": {"agree": 2, "disagree": 0}, "on_each_pair's_order": {"agree": 1, "disagree": 0}, "mean_difference": -12.5, "mean_absolute_difference_as_percent_of_the_mean_size": 2.6, "mean_absolute_difference_in_changes_between_members_as_percent_of_their_mean_size": 25.0}, "RPBE against r²SCAN+rVV10": {"on_each_member's_sign": {"agree": 3, "disagree": 0}, "on_each_pair's_order": {"agree": 3, "disagree": 0}, "mean_difference": -50.0, "mean_absolute_difference_as_percent_of_the_mean_size": 9.1, "mean_absolute_difference_in_changes_between_members_as_percent_of_their_mean_size": 36.4}}}, {"quantity": "the lowest temperature at which one dose of the precursor by itself leaves a C atom a nm² in broken ligands, in K", "methods_and_checks": ["Our own mean-field simulations of thermal ALD on one face of the film, every 25 °C from 50 to 650 °C, with rate constants from plane-wave DFT: rev-vdW-DF2's structures and vibrations, and each functional's single points. Doses are 10 Pa of the precursor for 2 s and 100 Pa of each co-reactant for 10 s. optB88-vdW is close kin to rev-vdW-DF2, and RPBE has no dispersion, which can give a molecule a false barrier to landing. The model has only the film's own surface and buries free carbon only where a quantity says so, so it can miss the decomposition that ends a real window. It assumes that by-products never return, so that an uphill cycle can run, that a dose of Si or B limits itself, and that just one layer of a compound film can react in a cycle, and mixes freely. It also assumes that H and a co-reactant's own species don't crowd the precursor's, though in DFT's layers they do. Many windows rest on that, so a note gives rev-vdW-DF2's value with shared crowding where it differs. Each cycle has its own list of steps, whose choice can change a carbon-bearing precursor's growth hundreds of times, and decide whether there is any. A full layer can jam, since a step's products need their whole size in it, which can give a false lack of growth. Growth can be very sensitive to those sizes: making one residue 7% smaller cut one cycle's a hundredfold, and giving fragments that differ only in H their own sizes, in place of one, moved some onsets by over 200 K, in several functionals alike. Growth counts as the film's where it's near its composition, the precursor doesn't go on depositing with its residues, and no one foreign solid stays favoured, with over one atom a nm² of its foreign elements on the face, through all the doses (in unlimited growth, the precursor's) of the last cycle, or of most of the last ones where they swing. One usually is after some dose, so a real film may be impure. Growth doesn't count as self-limited where a longer dose of the precursor, or of a co-reactant with Al or Zn, was found to raise the deposit steeply, to several layers. All four functionals put every checked deposition from a halide, a carbonyl or RuO4 too far uphill, by about half of its enthalpy's mean size, so a lack of growth, or etching, may be false even where they agree. This model missed our pass mark against published processes (70% of each outcome right, and temperatures within 50 K, better than guessing their median and 75% in order). So did an earlier version, whose cases guided its changes. It ran at its own doses, on flat faces, and is fitted to no case, but wasn't built blind to any. Growth counted, self-limited or not, at any temperature that the paper tried, unless one foreign solid stayed favoured. The figures are rev-vdW-DF2's. Its new cases are too few for a pass. Of 6 processes that grew the metal, it grew it in 3, but all of those are just old cases with one more dose. In 6 that grew an oxide or a nitride, it grew no metal, but nothing else either. For 7 precursors, its temperatures of decomposition were a mean 219 K from the published ones (42% of the absolute temperature; +162 K with its sign), or 120 K (23%; +40 K) if their carbon can become graphite, against 85 K for guessing their median. Many of the published ones are only upper bounds, and one is disputed. On the old cases, which are no test of the changes, it grew the metal in 19 of the 24 that did (RPBE in 4, and rev-vdW-DF2 in 2 if every adsorbate crowds every other), and wrongly in 3 of the 11 that didn't. It was off by 78 K (16%; +58 K) in 18 lowest reported temperatures of growth, against 47 K for guessing, and by 267 K (50%; +255 K) in 8 of decomposition, or 126 K (24%; +37 K) with graphite, against 86 K. Temperatures outside 50 to 650 °C count as those ends, and without graphite 9 of the 15 precursors didn't decompose below 650 °C. Most of the processes that grew the metal burn the ligands of Ru, Rh or Ir, and none confirms the model's growth from a chloride, or of a silicide or an aluminide. The model also missed our pass mark on published processes for Co, Cu, Ni, Pt, W and four nitrides, with no silicide or aluminide among them. They were listed beforehand, but the model was then changed after runs on closely related cycles, and a few weren't calculated. In rev-vdW-DF2 it grew the metal in 13 of 15 that did (7 if every adsorbate crowds every other, and 4 in RPBE), though two of those were only a Cu precursor's own decomposition. The count stayed at 13 until more of nitrogen's steps were added, which made it 14, but that came after these results had been seen, so the gain is no test. It grew the metal in just 2 of 12 more that had been set aside as poorer tests. It grew a conducting nitride in 2 of 10 that did, and only from 450 °C. Of 28 that gave an oxide, another nitride or nothing, it wrongly grew the conductor in 11 (4 with that crowding), and nothing in 14. With O₂ or O₃ as the only co-reactant, all 12 processes of Co, Cu, Ni and W really gave oxides, but it gave the metal in 7. It was off by a mean 122 K (23% of the absolute temperature; +89 K with its sign) in 11 lowest reported temperatures of growth, most of all on the nitrides, against 79 K for guessing their median. In 11 temperatures of decomposition, many only bounds and none on Cu or Ni, it was off by 264 K (51%; +264 K), or 135 K (26%; +84 K) with graphite, against 66 K. Those figures count as 650 °C the 2 that didn't grow below that, and the 7 that didn't decompose (1 with graphite)."], "members": [{"member": "Ir(C2H4)2Cp", "note": "None up to 923 K in RPBE. Perhaps lower in rev-vdW-DF2, r²SCAN+rVV10 and optB88-vdW. The precursor's carbon has no sink in the model's main runs, so any that stays shuts the face, and limits the growth by assumption. A lack of deposition by the precursor alone, or a window's upper end, is therefore no sign that it's stable. In the other limit, if its carbon can also become graphite with no barrier, which may be too easy, the precursor alone first goes on depositing at 425 °C in rev-vdW-DF2. Only bare C atoms and chains become graphite, so any other fragments can jam the face, and delay that by over 100 K."}, {"member": "Ir(CH2CHCH2)(CO)3", "note": "Perhaps lower in rev-vdW-DF2, r²SCAN+rVV10 and RPBE. With shared crowding, 398 K. Any metal from the precursor by itself grows at this compound face's rates, though it would soon cover the face, so such growth may be false. The precursor's carbon has no sink in the model's main runs, so any that stays shuts the face, and limits the growth by assumption. A lack of deposition by the precursor alone, or a window's upper end, is therefore no sign that it's stable. In the other limit, if its carbon can also become graphite with no barrier, which may be too easy, the precursor alone first goes on depositing at 275 °C in rev-vdW-DF2. Only bare C atoms and chains become graphite, so any other fragments can jam the face, and delay that by over 100 K.", "optB88-vdW": 398.0}, {"member": "Ir(CH2CHCH2)3", "note": "None up to 923 K in RPBE. Perhaps lower in rev-vdW-DF2, r²SCAN+rVV10 and optB88-vdW. The precursor's carbon has no sink in the model's main runs, so any that stays shuts the face, and limits the growth by assumption. A lack of deposition by the precursor alone, or a window's upper end, is therefore no sign that it's stable. In the other limit, if its carbon can also become graphite with no barrier, which may be too easy, the precursor alone first goes on depositing at 275 °C in rev-vdW-DF2. Only bare C atoms and chains become graphite, so any other fragments can jam the face, and delay that by over 100 K."}, {"member": "Ir(EtCp)(cod)", "note": "None up to 923 K in RPBE. Perhaps lower in rev-vdW-DF2, r²SCAN+rVV10 and optB88-vdW. The precursor's carbon has no sink in the model's main runs, so any that stays shuts the face, and limits the growth by assumption. A lack of deposition by the precursor alone, or a window's upper end, is therefore no sign that it's stable. In the other limit, if its carbon can also become graphite with no barrier, which may be too easy, the precursor alone first goes on depositing at 400 °C in rev-vdW-DF2. Only bare C atoms and chains become graphite, so any other fragments can jam the face, and delay that by over 100 K."}, {"member": "Ir(Me-amd)(CO)2", "note": "None up to 923 K in RPBE. Perhaps lower in rev-vdW-DF2, r²SCAN+rVV10 and optB88-vdW. Any metal from the precursor by itself grows at this compound face's rates, though it would soon cover the face, so such growth may be false. As the precursor lands, a ligand already lets go of much of its hold on the metal, so its binding includes that, and its first barriers aren't those of the whole molecule. Whether a search finds such a form is partly chance, and can make similar precursors' binding differ by over 2 eV. The precursor's carbon has no sink in the model's main runs, so any that stays shuts the face, and limits the growth by assumption. A lack of deposition by the precursor alone, or a window's upper end, is therefore no sign that it's stable. In the other limit, if its carbon can also become graphite with no barrier, which may be too easy, the precursor alone first goes on depositing at 125 °C in rev-vdW-DF2. Only bare C atoms and chains become graphite, so any other fragments can jam the face, and delay that by over 100 K."}, {"member": "Ir(acac)(CO)2", "note": "Perhaps lower in rev-vdW-DF2, r²SCAN+rVV10, optB88-vdW and RPBE. Any metal from the precursor by itself grows at this compound face's rates, though it would soon cover the face, so such growth may be false. The precursor's carbon has no sink in the model's main runs, so any that stays shuts the face, and limits the growth by assumption. A lack of deposition by the precursor alone, or a window's upper end, is therefore no sign that it's stable. In the other limit, if its carbon can also become graphite with no barrier, which may be too easy, the precursor alone still stops up to 650 °C in rev-vdW-DF2. Other residues, or fragments that don't reach bare C, can still shut the face, so that is no sign of stability either."}, {"member": "Ir(acac)3", "note": "None up to 923 K in RPBE. Perhaps lower in rev-vdW-DF2, r²SCAN+rVV10 and optB88-vdW. The precursor's carbon has no sink in the model's main runs, so any that stays shuts the face, and limits the growth by assumption. A lack of deposition by the precursor alone, or a window's upper end, is therefore no sign that it's stable. In the other limit, if its carbon can also become graphite with no barrier, which may be too easy, the precursor alone still stops up to 650 °C in rev-vdW-DF2. Other residues, or fragments that don't reach bare C, can still shut the face, so that is no sign of stability either."}, {"member": "IrCl(CO)3", "note": "None up to 923 K in rev-vdW-DF2, r²SCAN+rVV10, optB88-vdW and RPBE. Any metal from the precursor by itself grows at this compound face's rates, though it would soon cover the face, so such growth may be false. The precursor's carbon has no sink in the model's main runs, so any that stays shuts the face, and limits the growth by assumption. A lack of deposition by the precursor alone, or a window's upper end, is therefore no sign that it's stable. In the other limit, if its carbon can also become graphite with no barrier, which may be too easy, the precursor alone first goes on depositing at 250 °C in rev-vdW-DF2. Only bare C atoms and chains become graphite, so any other fragments can jam the face, and delay that by over 100 K. IrCl3 (which is assumed to be as volatile as IrI3) leaves as fast as its vapour pressure in the model allows at 575 to 650 °C in r²SCAN+rVV10. That rate is an upper bound, and the pressure can be several powers of ten off, so any etching, onset or end of growth there is unsure. Near or below the simulated amounts of Cl*, DFT's layers rebuild the face or react, so their saturation is unsure, and a real face may go on reacting."}, {"member": "IrCp(CO)2", "note": "Perhaps lower in rev-vdW-DF2, r²SCAN+rVV10 and optB88-vdW. The precursor's carbon has no sink in the model's main runs, so any that stays shuts the face, and limits the growth by assumption. A lack of deposition by the precursor alone, or a window's upper end, is therefore no sign that it's stable. In the other limit, if its carbon can also become graphite with no barrier, which may be too easy, the precursor alone first goes on depositing at 475 °C in rev-vdW-DF2. Only bare C atoms and chains become graphite, so any other fragments can jam the face, and delay that by over 100 K.", "RPBE": 473.0}]}, {"quantity": "the lowest temperature at which the precursor by itself goes on depositing if its carbon can also become graphite with no barrier, in K", "methods_and_checks": ["Our own mean-field simulations of thermal ALD on one face of the film, every 25 °C from 50 to 650 °C, with rate constants from plane-wave DFT: rev-vdW-DF2's structures and vibrations, and each functional's single points. Doses are 10 Pa of the precursor for 2 s and 100 Pa of each co-reactant for 10 s. optB88-vdW is close kin to rev-vdW-DF2, and RPBE has no dispersion, which can give a molecule a false barrier to landing. The model has only the film's own surface and buries free carbon only where a quantity says so, so it can miss the decomposition that ends a real window. It assumes that by-products never return, so that an uphill cycle can run, that a dose of Si or B limits itself, and that just one layer of a compound film can react in a cycle, and mixes freely. It also assumes that H and a co-reactant's own species don't crowd the precursor's, though in DFT's layers they do. Many windows rest on that, so a note gives rev-vdW-DF2's value with shared crowding where it differs. Each cycle has its own list of steps, whose choice can change a carbon-bearing precursor's growth hundreds of times, and decide whether there is any. A full layer can jam, since a step's products need their whole size in it, which can give a false lack of growth. Growth can be very sensitive to those sizes: making one residue 7% smaller cut one cycle's a hundredfold, and giving fragments that differ only in H their own sizes, in place of one, moved some onsets by over 200 K, in several functionals alike. Growth counts as the film's where it's near its composition, the precursor doesn't go on depositing with its residues, and no one foreign solid stays favoured, with over one atom a nm² of its foreign elements on the face, through all the doses (in unlimited growth, the precursor's) of the last cycle, or of most of the last ones where they swing. One usually is after some dose, so a real film may be impure. Growth doesn't count as self-limited where a longer dose of the precursor, or of a co-reactant with Al or Zn, was found to raise the deposit steeply, to several layers. All four functionals put every checked deposition from a halide, a carbonyl or RuO4 too far uphill, by about half of its enthalpy's mean size, so a lack of growth, or etching, may be false even where they agree. This model missed our pass mark against published processes (70% of each outcome right, and temperatures within 50 K, better than guessing their median and 75% in order). So did an earlier version, whose cases guided its changes. It ran at its own doses, on flat faces, and is fitted to no case, but wasn't built blind to any. Growth counted, self-limited or not, at any temperature that the paper tried, unless one foreign solid stayed favoured. The figures are rev-vdW-DF2's. Its new cases are too few for a pass. Of 6 processes that grew the metal, it grew it in 3, but all of those are just old cases with one more dose. In 6 that grew an oxide or a nitride, it grew no metal, but nothing else either. For 7 precursors, its temperatures of decomposition were a mean 219 K from the published ones (42% of the absolute temperature; +162 K with its sign), or 120 K (23%; +40 K) if their carbon can become graphite, against 85 K for guessing their median. Many of the published ones are only upper bounds, and one is disputed. On the old cases, which are no test of the changes, it grew the metal in 19 of the 24 that did (RPBE in 4, and rev-vdW-DF2 in 2 if every adsorbate crowds every other), and wrongly in 3 of the 11 that didn't. It was off by 78 K (16%; +58 K) in 18 lowest reported temperatures of growth, against 47 K for guessing, and by 267 K (50%; +255 K) in 8 of decomposition, or 126 K (24%; +37 K) with graphite, against 86 K. Temperatures outside 50 to 650 °C count as those ends, and without graphite 9 of the 15 precursors didn't decompose below 650 °C. Most of the processes that grew the metal burn the ligands of Ru, Rh or Ir, and none confirms the model's growth from a chloride, or of a silicide or an aluminide. The model also missed our pass mark on published processes for Co, Cu, Ni, Pt, W and four nitrides, with no silicide or aluminide among them. They were listed beforehand, but the model was then changed after runs on closely related cycles, and a few weren't calculated. In rev-vdW-DF2 it grew the metal in 13 of 15 that did (7 if every adsorbate crowds every other, and 4 in RPBE), though two of those were only a Cu precursor's own decomposition. The count stayed at 13 until more of nitrogen's steps were added, which made it 14, but that came after these results had been seen, so the gain is no test. It grew the metal in just 2 of 12 more that had been set aside as poorer tests. It grew a conducting nitride in 2 of 10 that did, and only from 450 °C. Of 28 that gave an oxide, another nitride or nothing, it wrongly grew the conductor in 11 (4 with that crowding), and nothing in 14. With O₂ or O₃ as the only co-reactant, all 12 processes of Co, Cu, Ni and W really gave oxides, but it gave the metal in 7. It was off by a mean 122 K (23% of the absolute temperature; +89 K with its sign) in 11 lowest reported temperatures of growth, most of all on the nitrides, against 79 K for guessing their median. In 11 temperatures of decomposition, many only bounds and none on Cu or Ni, it was off by 264 K (51%; +264 K), or 135 K (26%; +84 K) with graphite, against 66 K. Those figures count as 650 °C the 2 that didn't grow below that, and the 7 that didn't decompose (1 with graphite)."], "members": [{"member": "Ir(C2H4)2Cp", "note": "No temperature can be given in RPBE. The precursor's carbon has no sink in the model's main runs, so any that stays shuts the face, and limits the growth by assumption. A lack of deposition by the precursor alone, or a window's upper end, is therefore no sign that it's stable. In the other limit, if its carbon can also become graphite with no barrier, which may be too easy, the precursor alone first goes on depositing at 425 °C in rev-vdW-DF2. Only bare C atoms and chains become graphite, so any other fragments can jam the face, and delay that by over 100 K.", "rev-vdW-DF2": 698.0, "r²SCAN+rVV10": 723.0, "optB88-vdW": 698.0}, {"member": "Ir(CH2CHCH2)(CO)3", "note": "With shared crowding, 573 K. Any metal from the precursor by itself grows at this compound face's rates, though it would soon cover the face, so such growth may be false. The precursor's carbon has no sink in the model's main runs, so any that stays shuts the face, and limits the growth by assumption. A lack of deposition by the precursor alone, or a window's upper end, is therefore no sign that it's stable. In the other limit, if its carbon can also become graphite with no barrier, which may be too easy, the precursor alone first goes on depositing at 275 °C in rev-vdW-DF2. Only bare C atoms and chains become graphite, so any other fragments can jam the face, and delay that by over 100 K.", "rev-vdW-DF2": 548.0, "r²SCAN+rVV10": 573.0, "optB88-vdW": 598.0, "RPBE": 598.0}, {"member": "Ir(CH2CHCH2)3", "note": "No temperature can be given in RPBE. With shared crowding, 573 K. The precursor's carbon has no sink in the model's main runs, so any that stays shuts the face, and limits the growth by assumption. A lack of deposition by the precursor alone, or a window's upper end, is therefore no sign that it's stable. In the other limit, if its carbon can also become graphite with no barrier, which may be too easy, the precursor alone first goes on depositing at 275 °C in rev-vdW-DF2. Only bare C atoms and chains become graphite, so any other fragments can jam the face, and delay that by over 100 K.", "rev-vdW-DF2": 548.0, "r²SCAN+rVV10": 548.0, "optB88-vdW": 573.0}, {"member": "Ir(EtCp)(cod)", "note": "No temperature can be given in RPBE. The precursor's carbon has no sink in the model's main runs, so any that stays shuts the face, and limits the growth by assumption. A lack of deposition by the precursor alone, or a window's upper end, is therefore no sign that it's stable. In the other limit, if its carbon can also become graphite with no barrier, which may be too easy, the precursor alone first goes on depositing at 400 °C in rev-vdW-DF2. Only bare C atoms and chains become graphite, so any other fragments can jam the face, and delay that by over 100 K.", "rev-vdW-DF2": 673.0, "r²SCAN+rVV10": 723.0, "optB88-vdW": 673.0}, {"member": "Ir(Me-amd)(CO)2", "note": "Any metal from the precursor by itself grows at this compound face's rates, though it would soon cover the face, so such growth may be false. As the precursor lands, a ligand already lets go of much of its hold on the metal, so its binding includes that, and its first barriers aren't those of the whole molecule. Whether a search finds such a form is partly chance, and can make similar precursors' binding differ by over 2 eV. The precursor's carbon has no sink in the model's main runs, so any that stays shuts the face, and limits the growth by assumption. A lack of deposition by the precursor alone, or a window's upper end, is therefore no sign that it's stable. In the other limit, if its carbon can also become graphite with no barrier, which may be too easy, the precursor alone first goes on depositing at 125 °C in rev-vdW-DF2. Only bare C atoms and chains become graphite, so any other fragments can jam the face, and delay that by over 100 K.", "rev-vdW-DF2": 398.0, "r²SCAN+rVV10": 423.0, "optB88-vdW": 398.0, "RPBE": 423.0}, {"member": "Ir(acac)(CO)2", "note": "No temperature can be given in rev-vdW-DF2, r²SCAN+rVV10, optB88-vdW and RPBE. Any metal from the precursor by itself grows at this compound face's rates, though it would soon cover the face, so such growth may be false. The precursor's carbon has no sink in the model's main runs, so any that stays shuts the face, and limits the growth by assumption. A lack of deposition by the precursor alone, or a window's upper end, is therefore no sign that it's stable. In the other limit, if its carbon can also become graphite with no barrier, which may be too easy, the precursor alone still stops up to 650 °C in rev-vdW-DF2. Other residues, or fragments that don't reach bare C, can still shut the face, so that is no sign of stability either."}, {"member": "Ir(acac)3", "note": "No temperature can be given in rev-vdW-DF2, r²SCAN+rVV10, optB88-vdW and RPBE. The precursor's carbon has no sink in the model's main runs, so any that stays shuts the face, and limits the growth by assumption. A lack of deposition by the precursor alone, or a window's upper end, is therefore no sign that it's stable. In the other limit, if its carbon can also become graphite with no barrier, which may be too easy, the precursor alone still stops up to 650 °C in rev-vdW-DF2. Other residues, or fragments that don't reach bare C, can still shut the face, so that is no sign of stability either."}, {"member": "IrCl(CO)3", "note": "Any metal from the precursor by itself grows at this compound face's rates, though it would soon cover the face, so such growth may be false. The precursor's carbon has no sink in the model's main runs, so any that stays shuts the face, and limits the growth by assumption. A lack of deposition by the precursor alone, or a window's upper end, is therefore no sign that it's stable. In the other limit, if its carbon can also become graphite with no barrier, which may be too easy, the precursor alone first goes on depositing at 250 °C in rev-vdW-DF2. Only bare C atoms and chains become graphite, so any other fragments can jam the face, and delay that by over 100 K. IrCl3 (which is assumed to be as volatile as IrI3) leaves as fast as its vapour pressure in the model allows at 575 to 650 °C in r²SCAN+rVV10. That rate is an upper bound, and the pressure can be several powers of ten off, so any etching, onset or end of growth there is unsure. Near or below the simulated amounts of Cl*, DFT's layers rebuild the face or react, so their saturation is unsure, and a real face may go on reacting.", "rev-vdW-DF2": 523.0, "r²SCAN+rVV10": 523.0, "optB88-vdW": 548.0, "RPBE": 473.0}, {"member": "IrCp(CO)2", "note": "With shared crowding, 723 K. The precursor's carbon has no sink in the model's main runs, so any that stays shuts the face, and limits the growth by assumption. A lack of deposition by the precursor alone, or a window's upper end, is therefore no sign that it's stable. In the other limit, if its carbon can also become graphite with no barrier, which may be too easy, the precursor alone first goes on depositing at 475 °C in rev-vdW-DF2. Only bare C atoms and chains become graphite, so any other fragments can jam the face, and delay that by over 100 K.", "rev-vdW-DF2": 748.0, "r²SCAN+rVV10": 773.0, "optB88-vdW": 723.0, "RPBE": 698.0}], "agreement": {"margin": 25.0, "all methods but RPBE": {"on_each_member's_sign": {"agree": 7, "disagree": 0}, "on_each_pair's_order": {"agree": 16, "disagree": 0, "too_close_to_tell": 5}}, "all methods": {"on_each_member's_sign": {"agree": 7, "disagree": 0}, "on_each_pair's_order": {"agree": 16, "disagree": 0, "too_close_to_tell": 5}}, "r²SCAN+rVV10 against rev-vdW-DF2": {"on_each_member's_sign": {"agree": 7, "disagree": 0}, "on_each_pair's_order": {"agree": 17, "disagree": 0, "too_close_to_tell": 4}, "mean_difference": 21.4, "mean_absolute_difference_as_percent_of_the_mean_size": 3.6, "mean_absolute_difference_in_changes_between_members_as_percent_of_their_mean_size": 13.1}, "optB88-vdW against rev-vdW-DF2": {"on_each_member's_sign": {"agree": 7, "disagree": 0}, "on_each_pair's_order": {"agree": 16, "disagree": 0, "too_close_to_tell": 5}, "mean_difference": 10.7, "mean_absolute_difference_as_percent_of_the_mean_size": 3.0, "mean_absolute_difference_in_changes_between_members_as_percent_of_their_mean_size": 19.7}, "RPBE against rev-vdW-DF2": {"on_each_member's_sign": {"agree": 4, "disagree": 0}, "on_each_pair's_order": {"agree": 5, "disagree": 0, "too_close_to_tell": 1}, "mean_difference": -6.25, "mean_absolute_difference_as_percent_of_the_mean_size": 7.9, "mean_absolute_difference_in_changes_between_members_as_percent_of_their_mean_size": 34.9}}}, {"quantity": "the width of the film's window of self-limited growth up to 400 °C, in K (25 for each temperature in it)", "methods_and_checks": ["Our own mean-field simulations of thermal ALD on one face of the film, every 25 °C from 50 to 650 °C, with rate constants from plane-wave DFT: rev-vdW-DF2's structures and vibrations, and each functional's single points. Doses are 10 Pa of the precursor for 2 s and 100 Pa of each co-reactant for 10 s. optB88-vdW is close kin to rev-vdW-DF2, and RPBE has no dispersion, which can give a molecule a false barrier to landing. The model has only the film's own surface and buries free carbon only where a quantity says so, so it can miss the decomposition that ends a real window. It assumes that by-products never return, so that an uphill cycle can run, that a dose of Si or B limits itself, and that just one layer of a compound film can react in a cycle, and mixes freely. It also assumes that H and a co-reactant's own species don't crowd the precursor's, though in DFT's layers they do. Many windows rest on that, so a note gives rev-vdW-DF2's value with shared crowding where it differs. Each cycle has its own list of steps, whose choice can change a carbon-bearing precursor's growth hundreds of times, and decide whether there is any. A full layer can jam, since a step's products need their whole size in it, which can give a false lack of growth. Growth can be very sensitive to those sizes: making one residue 7% smaller cut one cycle's a hundredfold, and giving fragments that differ only in H their own sizes, in place of one, moved some onsets by over 200 K, in several functionals alike. Growth counts as the film's where it's near its composition, the precursor doesn't go on depositing with its residues, and no one foreign solid stays favoured, with over one atom a nm² of its foreign elements on the face, through all the doses (in unlimited growth, the precursor's) of the last cycle, or of most of the last ones where they swing. One usually is after some dose, so a real film may be impure. Growth doesn't count as self-limited where a longer dose of the precursor, or of a co-reactant with Al or Zn, was found to raise the deposit steeply, to several layers. All four functionals put every checked deposition from a halide, a carbonyl or RuO4 too far uphill, by about half of its enthalpy's mean size, so a lack of growth, or etching, may be false even where they agree. This model missed our pass mark against published processes (70% of each outcome right, and temperatures within 50 K, better than guessing their median and 75% in order). So did an earlier version, whose cases guided its changes. It ran at its own doses, on flat faces, and is fitted to no case, but wasn't built blind to any. Growth counted, self-limited or not, at any temperature that the paper tried, unless one foreign solid stayed favoured. The figures are rev-vdW-DF2's. Its new cases are too few for a pass. Of 6 processes that grew the metal, it grew it in 3, but all of those are just old cases with one more dose. In 6 that grew an oxide or a nitride, it grew no metal, but nothing else either. For 7 precursors, its temperatures of decomposition were a mean 219 K from the published ones (42% of the absolute temperature; +162 K with its sign), or 120 K (23%; +40 K) if their carbon can become graphite, against 85 K for guessing their median. Many of the published ones are only upper bounds, and one is disputed. On the old cases, which are no test of the changes, it grew the metal in 19 of the 24 that did (RPBE in 4, and rev-vdW-DF2 in 2 if every adsorbate crowds every other), and wrongly in 3 of the 11 that didn't. It was off by 78 K (16%; +58 K) in 18 lowest reported temperatures of growth, against 47 K for guessing, and by 267 K (50%; +255 K) in 8 of decomposition, or 126 K (24%; +37 K) with graphite, against 86 K. Temperatures outside 50 to 650 °C count as those ends, and without graphite 9 of the 15 precursors didn't decompose below 650 °C. Most of the processes that grew the metal burn the ligands of Ru, Rh or Ir, and none confirms the model's growth from a chloride, or of a silicide or an aluminide. The model also missed our pass mark on published processes for Co, Cu, Ni, Pt, W and four nitrides, with no silicide or aluminide among them. They were listed beforehand, but the model was then changed after runs on closely related cycles, and a few weren't calculated. In rev-vdW-DF2 it grew the metal in 13 of 15 that did (7 if every adsorbate crowds every other, and 4 in RPBE), though two of those were only a Cu precursor's own decomposition. The count stayed at 13 until more of nitrogen's steps were added, which made it 14, but that came after these results had been seen, so the gain is no test. It grew the metal in just 2 of 12 more that had been set aside as poorer tests. It grew a conducting nitride in 2 of 10 that did, and only from 450 °C. Of 28 that gave an oxide, another nitride or nothing, it wrongly grew the conductor in 11 (4 with that crowding), and nothing in 14. With O₂ or O₃ as the only co-reactant, all 12 processes of Co, Cu, Ni and W really gave oxides, but it gave the metal in 7. It was off by a mean 122 K (23% of the absolute temperature; +89 K with its sign) in 11 lowest reported temperatures of growth, most of all on the nitrides, against 79 K for guessing their median. In 11 temperatures of decomposition, many only bounds and none on Cu or Ni, it was off by 264 K (51%; +264 K), or 135 K (26%; +84 K) with graphite, against 66 K. Those figures count as 650 °C the 2 that didn't grow below that, and the 7 that didn't decompose (1 with graphite)."], "members": [{"member": "Ir(C2H4)2Cp", "note": "The precursor's carbon has no sink in the model's main runs, so any that stays shuts the face, and limits the growth by assumption. A lack of deposition by the precursor alone, or a window's upper end, is therefore no sign that it's stable. In the other limit, if its carbon can also become graphite with no barrier, which may be too easy, the precursor alone first goes on depositing at 425 °C in rev-vdW-DF2. Only bare C atoms and chains become graphite, so any other fragments can jam the face, and delay that by over 100 K.", "rev-vdW-DF2": 0.0, "r²SCAN+rVV10": 0.0, "optB88-vdW": 0.0, "RPBE": 0.0}, {"member": "Ir(CH2CHCH2)(CO)3", "note": "Any metal from the precursor by itself grows at this compound face's rates, though it would soon cover the face, so such growth may be false. The precursor's carbon has no sink in the model's main runs, so any that stays shuts the face, and limits the growth by assumption. A lack of deposition by the precursor alone, or a window's upper end, is therefore no sign that it's stable. In the other limit, if its carbon can also become graphite with no barrier, which may be too easy, the precursor alone first goes on depositing at 275 °C in rev-vdW-DF2. Only bare C atoms and chains become graphite, so any other fragments can jam the face, and delay that by over 100 K.", "rev-vdW-DF2": 0.0, "r²SCAN+rVV10": 0.0, "optB88-vdW": 0.0, "RPBE": 0.0}, {"member": "Ir(CH2CHCH2)3", "note": "The precursor's carbon has no sink in the model's main runs, so any that stays shuts the face, and limits the growth by assumption. A lack of deposition by the precursor alone, or a window's upper end, is therefore no sign that it's stable. In the other limit, if its carbon can also become graphite with no barrier, which may be too easy, the precursor alone first goes on depositing at 275 °C in rev-vdW-DF2. Only bare C atoms and chains become graphite, so any other fragments can jam the face, and delay that by over 100 K.", "rev-vdW-DF2": 0.0, "r²SCAN+rVV10": 0.0, "optB88-vdW": 0.0, "RPBE": 0.0}, {"member": "Ir(EtCp)(cod)", "note": "The precursor's carbon has no sink in the model's main runs, so any that stays shuts the face, and limits the growth by assumption. A lack of deposition by the precursor alone, or a window's upper end, is therefore no sign that it's stable. In the other limit, if its carbon can also become graphite with no barrier, which may be too easy, the precursor alone first goes on depositing at 400 °C in rev-vdW-DF2. Only bare C atoms and chains become graphite, so any other fragments can jam the face, and delay that by over 100 K.", "rev-vdW-DF2": 0.0, "r²SCAN+rVV10": 0.0, "optB88-vdW": 0.0, "RPBE": 0.0}, {"member": "Ir(Me-amd)(CO)2", "note": "Any metal from the precursor by itself grows at this compound face's rates, though it would soon cover the face, so such growth may be false. As the precursor lands, a ligand already lets go of much of its hold on the metal, so its binding includes that, and its first barriers aren't those of the whole molecule. Whether a search finds such a form is partly chance, and can make similar precursors' binding differ by over 2 eV. The precursor's carbon has no sink in the model's main runs, so any that stays shuts the face, and limits the growth by assumption. A lack of deposition by the precursor alone, or a window's upper end, is therefore no sign that it's stable. In the other limit, if its carbon can also become graphite with no barrier, which may be too easy, the precursor alone first goes on depositing at 125 °C in rev-vdW-DF2. Only bare C atoms and chains become graphite, so any other fragments can jam the face, and delay that by over 100 K.", "rev-vdW-DF2": 0.0, "r²SCAN+rVV10": 0.0, "optB88-vdW": 0.0, "RPBE": 0.0}, {"member": "Ir(acac)(CO)2", "note": "Any metal from the precursor by itself grows at this compound face's rates, though it would soon cover the face, so such growth may be false. The precursor's carbon has no sink in the model's main runs, so any that stays shuts the face, and limits the growth by assumption. A lack of deposition by the precursor alone, or a window's upper end, is therefore no sign that it's stable. In the other limit, if its carbon can also become graphite with no barrier, which may be too easy, the precursor alone still stops up to 650 °C in rev-vdW-DF2. Other residues, or fragments that don't reach bare C, can still shut the face, so that is no sign of stability either.", "rev-vdW-DF2": 0.0, "r²SCAN+rVV10": 0.0, "optB88-vdW": 0.0, "RPBE": 0.0}, {"member": "Ir(acac)3", "note": "The precursor's carbon has no sink in the model's main runs, so any that stays shuts the face, and limits the growth by assumption. A lack of deposition by the precursor alone, or a window's upper end, is therefore no sign that it's stable. In the other limit, if its carbon can also become graphite with no barrier, which may be too easy, the precursor alone still stops up to 650 °C in rev-vdW-DF2. Other residues, or fragments that don't reach bare C, can still shut the face, so that is no sign of stability either.", "rev-vdW-DF2": 0.0, "r²SCAN+rVV10": 0.0, "optB88-vdW": 0.0, "RPBE": 0.0}, {"member": "IrCl(CO)3", "note": "Any metal from the precursor by itself grows at this compound face's rates, though it would soon cover the face, so such growth may be false. The precursor's carbon has no sink in the model's main runs, so any that stays shuts the face, and limits the growth by assumption. A lack of deposition by the precursor alone, or a window's upper end, is therefore no sign that it's stable. In the other limit, if its carbon can also become graphite with no barrier, which may be too easy, the precursor alone first goes on depositing at 250 °C in rev-vdW-DF2. Only bare C atoms and chains become graphite, so any other fragments can jam the face, and delay that by over 100 K. IrCl3 (which is assumed to be as volatile as IrI3) leaves as fast as its vapour pressure in the model allows at 575 to 650 °C in r²SCAN+rVV10. That rate is an upper bound, and the pressure can be several powers of ten off, so any etching, onset or end of growth there is unsure. Growth counts as self-limited at 250 to 300 °C in r²SCAN+rVV10, though it's unlimited at a lower temperature. Only thresholds tell the two apart, so it may still rise in step with the dose. At 375 °C in rev-vdW-DF2 the cycles don't settle, but swing, and their mean is given. Such swings need the model's uniform layer, and may not be real. In rev-vdW-DF2 at 350 °C a dose converts or removes nearly all of the main solid in the one layer within reach, so with a deeper reach it might go on. Near or below the simulated amounts of Cl*, DFT's layers rebuild the face or react, so their saturation is unsure, and a real face may go on reacting.", "rev-vdW-DF2": 0.0, "r²SCAN+rVV10": 0.0, "optB88-vdW": 0.0, "RPBE": 0.0}, {"member": "IrCp(CO)2", "note": "The precursor's carbon has no sink in the model's main runs, so any that stays shuts the face, and limits the growth by assumption. A lack of deposition by the precursor alone, or a window's upper end, is therefore no sign that it's stable. In the other limit, if its carbon can also become graphite with no barrier, which may be too easy, the precursor alone first goes on depositing at 475 °C in rev-vdW-DF2. Only bare C atoms and chains become graphite, so any other fragments can jam the face, and delay that by over 100 K.", "rev-vdW-DF2": 0.0, "r²SCAN+rVV10": 0.0, "optB88-vdW": 0.0, "RPBE": 0.0}, {"member": "IrF6", "note": "AlF or AlF3 or IrF4 leaves as fast as its vapour pressure in the model allows at 375 to 500 °C in rev-vdW-DF2; 50 to 75 and 500 to 650 °C in r²SCAN+rVV10; 50 and 400 to 550 °C in optB88-vdW; 150 to 200 °C in RPBE. That rate is an upper bound, and the pressure can be several powers of ten off, so any etching, onset or end of growth there is unsure. At 375 °C in rev-vdW-DF2 the cycles don't settle, but swing, and their mean is given. Such swings need the model's uniform layer, and may not be real. In rev-vdW-DF2 at 400 °C a dose converts or removes nearly all of the main solid in the one layer within reach, so with a deeper reach it might go on. Near or below the simulated amounts of F*, DFT's layers rebuild the face or react, so their saturation is unsure, and a real face may go on reacting.", "rev-vdW-DF2": 0.0, "r²SCAN+rVV10": 0.0, "optB88-vdW": 0.0, "RPBE": 0.0}, {"member": "IrH(PF3)4", "note": "AlF3 leaves as fast as its vapour pressure in the model allows at 500 to 525 °C in r²SCAN+rVV10; 425 °C in optB88-vdW. That rate is an upper bound, and the pressure can be several powers of ten off, so any etching, onset or end of growth there is unsure.", "rev-vdW-DF2": 0.0, "r²SCAN+rVV10": 0.0, "optB88-vdW": 0.0, "RPBE": 0.0}], "agreement": {"margin": 25.0, "all methods but RPBE": {"on_each_member's_sign": {"agree": 0, "disagree": 0, "too_close_to_tell": 11}, "on_each_pair's_order": {"agree": 0, "disagree": 0, "too_close_to_tell": 55}}, "all methods": {"on_each_member's_sign": {"agree": 0, "disagree": 0, "too_close_to_tell": 11}, "on_each_pair's_order": {"agree": 0, "disagree": 0, "too_close_to_tell": 55}}, "r²SCAN+rVV10 against rev-vdW-DF2": {"on_each_member's_sign": {"agree": 0, "disagree": 0, "too_close_to_tell": 11}, "on_each_pair's_order": {"agree": 0, "disagree": 0, "too_close_to_tell": 55}, "mean_difference": 0.0, "mean_absolute_difference_as_percent_of_the_mean_size": null, "mean_absolute_difference_in_changes_between_members_as_percent_of_their_mean_size": null}, "optB88-vdW against rev-vdW-DF2": {"on_each_member's_sign": {"agree": 0, "disagree": 0, "too_close_to_tell": 11}, "on_each_pair's_order": {"agree": 0, "disagree": 0, "too_close_to_tell": 55}, "mean_difference": 0.0, "mean_absolute_difference_as_percent_of_the_mean_size": null, "mean_absolute_difference_in_changes_between_members_as_percent_of_their_mean_size": null}, "RPBE against rev-vdW-DF2": {"on_each_member's_sign": {"agree": 0, "disagree": 0, "too_close_to_tell": 11}, "on_each_pair's_order": {"agree": 0, "disagree": 0, "too_close_to_tell": 55}, "mean_difference": 0.0, "mean_absolute_difference_as_percent_of_the_mean_size": null, "mean_absolute_difference_in_changes_between_members_as_percent_of_their_mean_size": null}}}]}